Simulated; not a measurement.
{"reaction": "Al(CH3)I2 + HI → AlI3 + CH4", "what": "Protolysis in the gas: the I of HI takes the place of CH3 on Al, and that leaves with its H.", "about": "One reaction of two uncharged molecules in the gas. The first is a precursor for atomic layer or chemical vapour deposition, a fragment of one or the product of its earlier exchanges, and the other a co-reactant, etchant, by-product or radical that it may meet. Such reactions run where doses overlap, and are only analogues of those on a surface. The reaction was listed by rule, so the same pair may react faster in another way, and its molecules may never have been made. Each is taken as a monomer, though some, such as BH3 and many of Al's, dimerise. Formulas show which atoms are joined, and no multiple bonds.", "method": {"program": "PySCF 2.15.1, in Gaussian basis sets with density fitting. Elements beyond Kr have scalar-relativistic core potentials, and lighter ones no relativity.", "search": "The learned potential OrbMol-v2 searched each molecule's shapes, conformers and spins. It sought the path from random guesses with the bonds half made, and by drawing the free molecules together, and followed each saddle down on both sides. Isomers of one complex are taken to interconvert freely.", "structures": "The lowest few forms of each molecule and the lowest path's saddles were relaxed in ωB97X-D3(BJ), in def2-TZVP with def2-SVP on C and H. So were that path's intermediates, and the reactants' complex and the deepest one where the potential binds them by over 34 kJ/mol, in one whole spin. That functional also gave the harmonic vibrations (by finite differences), the dipoles, the Mayer bond orders and the Hirshfeld charges, whose free atoms are spherical, spin-restricted Hartree–Fock ones.", "energies": "Single points on those structures in def2-TZVPD, with no counterpoise correction. ωB97M-V is the main method, and each molecule has the spin that is lowest in it. Open shells are unrestricted, and so is a singlet saddle, pair's complex or molecule with a partly filled d shell, where ωB97X-D3(BJ) finds that lower. Those states were tested for stability only in that functional, from which the others start. The d⁰ molecules of Cr, Ru and Os were tested too, unless a doubt says otherwise, but are taken as open shells only where all four functionals prefer that by 8 kJ/mol or more, since exact exchange favours it. Other singlet molecules are restricted and untested. r²SCAN has no exact exchange, and usually puts barriers too low. Spin–orbit coupling is left out, but for the levels of free O, OH and halogen atoms, which are from separate first-order PBE0 runs in our DFT code.", "CCSD(T)": "On restricted Hartree–Fock orbitals with a frozen core, in def2-TZVPP, plus MP2's change on going to def2-QZVPP. It isn't extrapolated to a complete basis. Transition metals' outer s and p shells, and the d shells of Ga to Br and In to I, are correlated in these valence bases with no counterpoise correction, which overbinds their saddles and complexes (by up to 26 kJ/mol, or 39%, in a few tests in MP2).", "thermal_terms": "Ideal gases at 1 bar, of rigid rotors with unscaled harmonic vibrations, each in one conformer. The entropy of modes under about 100 cm⁻¹ is damped by Grimme's formula. All the methods share these terms.", "rates": "Transition-state theory from the free reactants over each saddle, with Eckart's tunnelling. That is in series with their meeting, as hard spheres 5 Å across, and with the products' parting, by detailed balance with such a meeting (or for a single product, with its falling apart at kT/h). They're forward rates, in the limit of high pressure, with any complex in a steady state. An error of 10 kJ/mol changes one eightfold at 300 °C. The shared entropies' error can be tenfold too, and isn't in the spread."}, "known_errors": ["Against measurements on small molecules, ωB97M-V missed three of our five marks. Its reaction enthalpies are off by 7 kJ/mol on average (8%) in 27 cases with no transition metal, which passed, and by 20 (24%) in 14 with one, which missed. Its 16 rates of abstraction are off threefold on average, which passed. Its 12 other rates are off twentyfold, and their changes between like cases by 106%, which missed. The worst are its only two of transition metals: Ti(NMe2)4 with NH3 is ten million times too slow, for no known reason, and Fe(CO)4 with H2, which changes spin, 20,000 times too fast. Its 20 activation energies are off by 7 kJ/mol (42%), which missed. In that order CCSD(T), which lacks that Ti case, is off by 6%, 16%, elevenfold, eightfold and 21%. Four more cases have no calculated rate. Nearly all the rates are of silanes and germanes, and none is of Mo, W, Ru, Rh or Ir, nor of an exchange between centres, a silylation, an addition to an oxo or a transfer of O.", "In 47 random cases with a rate, most of them small, a separate search from other random starts gave one over ten times higher in 1 (2%), by 300,000 times, and over ten times lower in 2.", "DFT refines only the potential's lowest saddle for a stage, unless that fails. "], "molecules": {"Al(CH3)I2": {"spin": "singlet", "reacting_bonds": ["Al–C 1.93 Å, order 1.14"], "charges_e": ["Al +0.44"], "dipole_D": 1.76, "symmetry_number": 2}, "HI": {"spin": "singlet", "reacting_bonds": ["H–I 1.61 Å, order 0.99"], "dipole_D": 0.51, "symmetry_number": 1}, "AlI3": {"spin": "singlet", "reacting_bonds": ["Al–I 2.43 Å, order 1.29"], "charges_e": ["Al +0.35"], "dipole_D": 0.01, "symmetry_number": 6}, "CH4": {"spin": "singlet", "reacting_bonds": ["H–C 1.10 Å, order 1.00"], "dipole_D": 0.0, "symmetry_number": 12}}, "reaction_enthalpy_at_298_K_kJ_mol": {"ωB97M-V": -127.9, "PW6B95-D3(BJ)": -136.8, "PBE0-D3(BJ)": -133.8, "r²SCAN-D4": -133.4, "CCSD(T)": -134.1, "range": "8.9 kJ/mol, 7% of their mean size", "signs": "agree"}, "of_which_zero_point_kJ_mol": 12.3, "reaction_entropy_at_298_K_J_mol_K": -32.8, "ωB97M-V_reaction_free_energy_at_1_bar_kJ_mol": {"100 °C": -115.6, "200 °C": -112.1, "300 °C": -108.4, "400 °C": -104.4}, "paths": [{"whole_spin": "singlet", "tries": 192, "path": "The lowest found. A lower one may exist.", "stages": [{"saddle_between": "the reactants' complex and the products' complex, by descents in DFT", "imaginary_mode_cm-1": "821i", "enthalpy_over_the_free_reactants_at_298_K_kJ_mol": {"ωB97M-V": 27.2, "PW6B95-D3(BJ)": 15.0, "PBE0-D3(BJ)": 4.3, "r²SCAN-D4": 4.1, "CCSD(T)": 23.3, "range": "23.1 kJ/mol, 156% of their mean size", "signs": "agree"}, "of_which_zero_point_kJ_mol": 0.9, "entropy_at_298_K_J_mol_K": -158.7, "parting": ["Al–C 2.01 Å, order 0.90", "H–I 1.77 Å, order 0.63"], "forming": ["Al–I 2.73 Å, order 0.56", "H–C 1.67 Å, order 0.18"], "other_bonds_between_the_two": ["Al–H 1.91 Å, order 0.14"], "charge_on_the_first_reactants_atoms_e": -0.11, "structure_Å": "Al 0.00 0.00 0.00; C -1.05 1.43 0.94; H -1.43 2.29 0.36; H -1.78 1.14 1.71; H -0.16 1.81 1.49; I 1.52 0.87 -1.71; I 0.68 -1.84 1.47; I -2.26 -0.83 -1.29; H -1.86 0.43 -0.12"}]}], "rates": {"°C": [100, 200, 300, 400], "log10_rate_constant_cm3_per_molecule_and_s": {"ωB97M-V": [-18.4, -17.5, -16.9, -16.4], "PW6B95-D3(BJ)": [-16.7, -16.1, -15.7, -15.5], "PBE0-D3(BJ)": [-15.2, -15.0, -14.8, -14.6], "r²SCAN-D4": [-15.2, -14.9, -14.8, -14.6], "CCSD(T)": [-17.8, -17.0, -16.5, -16.1], "range": [3.2, 2.6, 2.1, 1.8]}, "ωB97M-V_log10_chance_per_collision": [-8.7, -7.9, -7.3, -6.9], "ωB97M-V_limited_at_300_°C_by": "a saddle", "ωB97M-V_tunnelling_factor_at_the_highest_saddle": [1.6, 1.3, 1.2, 1.1]}, "run_times": ["search over shapes, conformers and spins, with the learned potential OrbMol-v2, 4 runs (2 to 7 atoms): 7 to 17 s each on 4 vCPUs (AMD EPYC, Intel Xeon).", "ωB97X-D3(BJ) relaxations and vibrations, and single points in four functionals, in PySCF, 2 runs (4 to 7 atoms): 127 to 143 s each on 8 vCPUs (AMD EPYC).", "ωB97X-D3(BJ) relaxations and vibrations, and single points in four functionals, in PySCF, 2 runs (2 to 5 atoms): 11 to 15 s each on 4 vCPUs (AMD EPYC).", "search for a reaction's path, with the learned potential OrbMol-v2, 2 runs (9 atoms): 133 to 275 s each on 16 vCPUs (AMD EPYC).", "ωB97X-D3(BJ) saddle search and vibrations, and single points in four functionals, in PySCF (9 atoms): 1,337 s on 8 vCPUs (AMD EPYC).", "CCSD(T) in a triple-zeta basis, and MP2 in that and a quadruple-zeta one, in PySCF (9 atoms): 2,340 s on 16 vCPUs (AMD EPYC).", "CCSD(T) in a triple-zeta basis, and MP2 in that and a quadruple-zeta one, in PySCF, 2 runs (4 to 7 atoms): 268 to 289 s each on 8 vCPUs (AMD EPYC).", "CCSD(T) in a triple-zeta basis, and MP2 in that and a quadruple-zeta one, in PySCF, 2 runs (2 to 5 atoms): 5 to 7 s each on 4 vCPUs (AMD EPYC)."]}